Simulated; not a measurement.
{"series": "Paramagnetic pairs with Be on a site of C in diamond, at the charge 0", "what_changes": "its partner (a small v is a vacancy)", "about": "These values are gathered from the members' own records, and the series may have further members that aren't given here. A pair of members is compared in the methods that have both. The methods disagree on it if two put it in opposite orders, each by more than any stated margin, and it's otherwise too close to tell if one is within that margin. Signs are counted likewise. A percentage is null where the mean size is within the margin. Agreement between methods doesn't show that they're right.", "quantities": [{"quantity": "the principal hyperfine coupling of ¹³C, for the shell and along the axis where it's largest in HSE06, in MHz", "methods_and_checks": ["These are calculated by DFT in VASP, in HSE06, a dielectric-dependent PBE0, r²SCAN and PBEsol, all at HSE06's static structure, with no spin–orbit coupling. Even in the hybrids, a small isotropic part can be off by tens of per cent or more for that reason, as each record's tests on radicals show. Each cell has one k-point. For the same spin density a coupling goes as 1/S. Against measured couplings, HSE06's median error in size was 7% for nuclei other than transition-metal guests' own, which passed our check, and 39% for those, which missed it: d³ and d⁵ ions were too small, and the d⁷ and d⁸ ions of Co, Ni and Cu too large."], "members": [{"member": "Al_C, S = 1/2", "HSE06": 168.0, "DD-PBE0": 153.0, "r²SCAN": 156.0, "PBEsol": 115.0}, {"member": "As_C, S = 1/2", "HSE06": 60.2, "DD-PBE0": 56.8, "r²SCAN": 65.2, "PBEsol": 47.2}, {"member": "B_C, S = 1/2", "note": "its spin is spread widely", "HSE06": 107.0}, {"member": "Be_C, S = 1", "HSE06": 79.4, "DD-PBE0": 73.1, "r²SCAN": 75.0, "PBEsol": 56.9}, {"member": "H_i, S = 1/2", "note": "its spin is spread widely", "HSE06": 132.0}, {"member": "Mg_C, S = 1", "HSE06": 109.0, "DD-PBE0": 102.0, "r²SCAN": 113.0, "PBEsol": 83.8}, {"member": "N_C, S = 1/2", "HSE06": 178.0, "DD-PBE0": 161.0, "r²SCAN": 166.0, "PBEsol": 118.0}]}]}